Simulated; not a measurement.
{"series": "Single impacts of Ar at 35 eV on monoclinic HfO₂(-111), along the normal, aimed at a point 0.1 Å from the highest atom of the first element in the host's formula", "what_changes": "the surface's ending or coverage, and with it the atoms at the aim", "about": "These values are gathered from the members' own records, and the series may have further members that aren't given here. A pair of members is compared in the methods that have both. The methods disagree on it if two put it in opposite orders, each by more than any stated margin, and it's otherwise too close to tell if one is within that margin. Signs are counted likewise. A percentage is null where the mean size is within the margin. Agreement between methods doesn't show that they're right.", "quantities": [{"quantity": "the share of its energy that the projectile takes away, in %", "methods_and_checks": ["Each value is from one trajectory of a neutral atom into a slab at rest, by Born–Oppenheimer dynamics in VASP in the functional that is named. It hasn't been checked against measurements. The periodic cells are small, which can change what leaves and the damage. Such cells were tested against much larger ones with Ar, on a learned potential. Where either cell lost an atom off its top, both lost as many in about 70%. The counts of broken bonds differed by 28% of their mean. Bonds are judged by distance."], "members": [{"member": "bare monoclinic HfO₂(-111)", "note": "In r²SCAN: The Ar is reflected, and keeps 15.52 eV (44.3% of its energy). Nothing else leaves within 590 fs. No bond is left broken or new. Its own record lists a doubt.", "r²SCAN": 44.3}, {"member": "fluorinated monoclinic HfO₂(-111), with 18.3 F per nm²", "note": "In r²SCAN: The Ar is reflected, and keeps 4.96 eV (14.2% of its energy). Nothing else leaves within 319 fs. Once relaxed, atoms of the slab that have moved by over 1 Å: 3 F (the deepest began 0.7 Å beneath the host's top), of which 1 took a like atom's place. The furthest move is 2.55 Å. Bonds between its remaining atoms that are broken: 3 Hf–F and 2 Hf–O. New ones: 5 Hf–F and 1 Hf–O (2.19 to 2.52 Å).", "r²SCAN": 14.2}]}, {"quantity": "the projectile's greatest depth beneath the top layer of Hf atoms, in Å", "methods_and_checks": ["Each value is from one trajectory of a neutral atom into a slab at rest, by Born–Oppenheimer dynamics in VASP in the functional that is named. It hasn't been checked against measurements. That layer's height is the one above which the slab at rest has about one such atom per 30 Å²."], "members": [{"member": "bare monoclinic HfO₂(-111)", "note": "Its highest Hf, which is bonded to 6 O, lies 0.3 Å above that layer, and its highest atom of any kind 1.2 Å. Its own record lists a doubt.", "r²SCAN": -1.68}, {"member": "fluorinated monoclinic HfO₂(-111), with 18.3 F per nm²", "note": "Its highest Hf, which is bonded to 3 O and 5 F, lies 0.3 Å above that layer, and its highest atom of any kind 2.1 Å.", "r²SCAN": -1.96}]}, {"quantity": "the greatest kinetic energy of any of the slab's atoms, in eV", "methods_and_checks": ["Each value is from one trajectory of a neutral atom into a slab at rest, by Born–Oppenheimer dynamics in VASP in the functional that is named. It hasn't been checked against measurements."], "members": [{"member": "bare monoclinic HfO₂(-111)", "note": "Its own record lists a doubt.", "r²SCAN": 16.43}, {"member": "fluorinated monoclinic HfO₂(-111), with 18.3 F per nm²", "r²SCAN": 19.2}]}, {"quantity": "the potential energy at the step with the greatest force on the projectile, in eV", "methods_and_checks": ["Single points in VASP on structures from one r²SCAN trajectory for each member, counted from the slab at rest and the projectile far away. All the methods share those structures, and what an impact leaves is partly chance, so their agreement doesn't make a jump between members a trend. No such energy has been checked against a measurement."], "members": [{"member": "bare monoclinic HfO₂(-111)", "note": "Its own record lists a doubt.", "r²SCAN": 28.75, "r²SCAN+rVV10": 28.57, "PBEsol": 27.83, "RPBE": 29.56, "HSE06": 28.61}, {"member": "fluorinated monoclinic HfO₂(-111), with 18.3 F per nm²", "r²SCAN": 12.17, "r²SCAN+rVV10": 12.04, "PBEsol": 11.61, "RPBE": 12.59}], "agreement": {"margin": 0.2, "all methods": {"on_each_member's_sign": {"agree": 2, "disagree": 0}, "on_each_pair's_order": {"agree": 1, "disagree": 0}}, "r²SCAN+rVV10 against r²SCAN": {"on_each_member's_sign": {"agree": 2, "disagree": 0}, "on_each_pair's_order": {"agree": 1, "disagree": 0}, "mean_difference": -0.155, "mean_absolute_difference_as_percent_of_the_mean_size": 0.8, "mean_absolute_difference_in_changes_between_members_as_percent_of_their_mean_size": 0.3}, "PBEsol against r²SCAN": {"on_each_member's_sign": {"agree": 2, "disagree": 0}, "on_each_pair's_order": {"agree": 1, "disagree": 0}, "mean_difference": -0.74, "mean_absolute_difference_as_percent_of_the_mean_size": 3.6, "mean_absolute_difference_in_changes_between_members_as_percent_of_their_mean_size": 2.2}, "RPBE against r²SCAN": {"on_each_member's_sign": {"agree": 2, "disagree": 0}, "on_each_pair's_order": {"agree": 1, "disagree": 0}, "mean_difference": 0.615, "mean_absolute_difference_as_percent_of_the_mean_size": 3.0, "mean_absolute_difference_in_changes_between_members_as_percent_of_their_mean_size": 2.4}}}]}